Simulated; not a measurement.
{"formula": "Rh4BeSi2", "space_group": "P4/mmm", "property": "Bader charges", "method": {"name": "r²SCAN, with Bader's analysis of the density", "program": "our DFT code", "known_error": "In our tests on over 100 crystals, our DFT code's and VASP's mean charges of an element differed by 0.01 e in the median, and by about 0.3 e at most, in perchlorates, where our DFT code's match a calculation with all the electrons."}, "notes": ["Sites are numbered by element in the order of the structure's list, and are given only where an element's atoms differ by 0.05 e or more.", "A Bader charge is not an oxidation state: in a salt it's usually smaller, and in an alloy it also counts how the atoms share the space.", "Our own script averages the atoms' charges, and gives any maximum of the density on a bond between two like atoms of a non-metal or metalloid to those atoms.", "Electrons between the atoms, as in an electride, count as an atom's unless the density has a maximum there."], "values": {"mean_charges_e": {"Rh": -0.91, "Be": 1.59, "Si": 1.04}, "charges_of_unlike_sites_e": {"Si1": 0.92, "Si2": 1.15}, "mean_basin_volumes_Å3": {"Rh": 17.2, "Be": 2.1, "Si": 9.2}}, "structure": {"cell": {"a": 3.984, "c": 5.615}, "sites": [["Rh", "4i", 0, 0.5, 0.2499], ["Be", "1a", 0, 0, 0], ["Si", "1b", 0, 0, 0.5], ["Si", "1c", 0.5, 0.5, 0]], "relaxed_in": "r²SCAN", "starting_structure": "a guess, made by putting other elements into another crystal's structure, and relaxing or resizing it with learned potentials"}, "ground_state": {"method": "r²SCAN", "program": "our DFT code", "energy_above_hull_meV_per_atom": 0, "magnetic_order": "none"}, "run_times": {"this_property": ["Our DFT code, r²SCAN single point with Bader charges (7 atoms, 972 k-points): 29 s on 4 vCPUs (Intel Xeon)."]}}